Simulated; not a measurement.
{"material": "P-3m1 SrZn₂P₂(0001) on Pnma La₂TiO₅(001)", "family": "junctions of semiconductors and insulators", "design": {"substrate": "La2TiO5", "film": "SrZn2P2", "fit": 1}, "method": "One abrupt interface between two stoichiometric slabs in vacuum, at 0 K, with the film strained to the substrate. Indices are on the axes of each space group's standard setting. Each crystal was relaxed beforehand in r²SCAN+rVV10 in VASP. The learned potential PET-MAD ranked its faces and endings, and with D3 chose the arrangement, and but for magnetic metals and some other magnets set the film's thinning and inner displacements and each slab's far face, which DFT holds as they are. r²SCAN+rVV10 in our DFT code (PAW, 480 eV, dipole correction) relaxed up to 6 Å on each side of the interface, and the same atoms of each slab alone, for up to three pairs of endings. The values are those of the pair with the highest work of separation less the cost of its two cuts, which is the potential's less what the bare slabs gain in DFT. Band edges are those of the unstrained bulk crystals in HSE06, plus any spin–orbit shift from r²SCAN in VASP, lined up by the atoms' potentials in each slab's middle, and followed to the interface along any field there.", "check_against_measurements": {"summary": "The valence offsets were compared with published measurements on 103 pairs, whatever face was measured, and the conduction offsets on 40, many of them derived from measured gaps. They were 0.91 and 0.93 eV off (root mean square). Half of the valence offsets were within 0.38 eV, but 19 missed by over 1 eV, and the worst by 3.9 eV. Sorted afterwards, those with a face that is said to be made neutral by a partly filled plane, or with a warning of a field, did no better than predicting no change, and those with a gap of over 6 eV were about 1.2 eV off. The work and the dipole are unchecked. About a fifth of the library was added after this comparison: most of its magnets, ordered alloys and semimetals, every crystal of over 24 atoms, and those with Pr, Nd or a noble gas.", "properties": {"valence offset": {"bar": "missed, with a mean error in a change of 0.92 eV, against a bar of 0.35 and 1.76 for predicting no change", "least_change_taken_as_resolved": "0.95 eV"}, "conduction offset": {"bar": "missed, with a mean error in a change of 0.70 eV, against a bar of 0.35 and 1.42 for predicting no change", "least_change_taken_as_resolved": "0.95 eV"}}}, "warnings": ["Only those faces of La₂TiO₅ that have small cells were tried, so it may have one of lower energy.", "Nothing tests how far the two crystals would react in time, or whether this interface could be grown. Other faces, endings or oxygen contents can give very different values."], "caution": "Some of these results are doubtful; see the notes after them.", "substrate": {"formula": "La2TiO5", "space_group": "Pnma", "lattice_lengths_A": [10.996, 3.919, 11.378], "face": "(001)", "cells_in_the_ending": 1, "outer_planes_before_relaxing": "O, La at 0.3 Å, TiO₂ at 1.0 Å, O at 1.5 Å", "on_the_relaxed_bare_face": "each element's outermost atom lies at a depth of 0.0 Å for O, 0.2 Å for La and 0.9 Å for Ti", "hse06_gap_eV": 5.09, "r2scan_rvv10_gap_without_spin_orbit_coupling_eV": 3.82, "spin_orbit_coupling_included": true, "bare_ionisation_energy_eV": 6.05, "bare_electron_affinity_eV": 0.96}, "film": {"formula": "SrZn2P2", "space_group": "P-3m1", "lattice_lengths_A": [4.068, 4.068, 7.079], "face": "(0001)", "cells_in_the_ending": 1, "outer_planes_before_relaxing": "Zn, P at 0.7 Å, Sr at 2.6 Å", "on_the_relaxed_bare_face": "each element's outermost atom lies at a depth of 0.0 Å for Zn, 0.3 Å for P and 2.4 Å for Sr", "note": "The lattice lengths are the unstrained crystal's, and the bare levels the strained film's.", "hse06_gap_eV": 1.45, "r2scan_rvv10_gap_without_spin_orbit_coupling_eV": 1.05, "spin_orbit_coupling_included": true, "bare_ionisation_energy_eV": 5.0, "bare_electron_affinity_eV": 3.56}, "fit": "6 cells of SrZn₂P₂(0001) on 2 of La₂TiO₅(001), with [11-20] along [010], in 86.2 Å² and 248 atoms; the film is strained by +4.0% and −3.6% in the plane and +0.1% along its normal", "values": {"valence_offset_eV": 2.9, "conduction_offset_eV": -0.75, "work_of_separation_J_per_m2": 0.94, "shortest_distance_across_A": 1.91, "interface_dipole_eV": 1.85, "alignment": "straddling (type I), with the lower conduction edge in SrZn₂P₂ and the higher valence edge in SrZn₂P₂"}, "standard_errors": {}, "definitions": {"valence_offset_eV": "The film's valence edge less the substrate's.", "conduction_offset_eV": "The film's conduction edge less the substrate's.", "work_of_separation_J_per_m2": "The energy to part the interface into two relaxed slabs, with the film still strained.", "shortest_distance_across_A": "The shortest distance between an atom of the substrate and one of the film.", "interface_dipole_eV": "How far joining raises the film's levels against the substrate's, from where a common vacuum level puts them."}, "search": ["the learned potential PET-MAD, with D3's dispersion, relaxed 48 placings of 3 pairs of endings, and has a work of separation of 1.02 J/m² for this one", "La₂TiO₅ ends, before relaxing and in one cell of its face, in O, La at 0.3 Å, TiO₂ at 1.0 Å, O at 1.5 Å", "SrZn₂P₂ ends, before relaxing and in one cell of its face, in Zn, P at 0.7 Å, Sr at 2.6 Å"], "other_endings": ["in the same DFT with La₂TiO₅ ending in La, O at 0.3 Å, TiO₂ at 2.0 Å, O at 2.6 Å, which ranks 0.29 J/m² behind: valence offset +2.16 eV, conduction offset −1.49 eV, dipole +2.71 eV and work of separation 0.69 J/m², with a bare ionisation energy of 4.45 eV for La₂TiO₅ and Zn–O nearest across (its joined cell's furthest atom, of O, moved 1.87 Å; less sure, for a rearranged joined cell)", "in the same DFT with La₂TiO₅ ending in O, La at 0.5 Å, O at 0.8 Å, TiO at 2.6 Å (the cut goes through a plane of TiO₂, and leaves it partly filled, with O), which ranks 0.30 J/m² behind: valence offset +3.13 eV, conduction offset −0.52 eV, dipole +2.47 eV and work of separation 0.75 J/m², with a bare ionisation energy of 5.67 eV for La₂TiO₅ and Zn–O nearest across (its joined cell's furthest atom, of Zn, moved 1.08 Å)"], "bonding": "shortest distance across 1.91 Å (Zn–O, the film's atom first); contacts within 1.17 times their covalent radii and 0.7 Å of both atoms' shortest: Zn–O 5.8 per nm² at 1.91–2.19 Å, P–Ti 1.2 per nm² at 2.86 Å, P–La 3.5 per nm² at 3.04–3.16 Å, Zn–Ti 1.2 per nm² at 3.06 Å, Zn–La 1.2 per nm² at 3.42 Å", "structure": {"cell_A": [[3.919, 0.0, 0.0], [0.0, 21.992, 0.0], [0.0, 0.0, 64.0]], "symbols": "O La O O Ti O La O O La O Ti O O La O O La O O Ti O La O O La O Ti O O La O O La O O Ti O La O O La O Ti O O La O O La O O Ti O La O O La O Ti O O La O O La O O Ti O La O O La O Ti O O La O O La O O Ti O La O O La O Ti O O La O O La O O Ti O La O O La O Ti O O La O O La O O Ti O La O O La O Ti O O La O Zn P Sr P Zn Zn P Sr P Zn Zn P Sr P Zn Zn P Sr P Zn Zn P Sr P Zn Zn P Sr P Zn Zn P Sr P Zn Zn P Sr P Zn Zn P Sr P Zn Zn P Sr P Zn Zn P Sr P Zn Zn P Sr P Zn Zn P Sr P Zn Zn P Sr P Zn Zn P Sr P Zn Zn P Sr P Zn Zn P Sr P Zn Zn P Sr P Zn Zn P Sr P Zn Zn P Sr P Zn Zn P Sr P Zn Zn P Sr P Zn Zn P Sr P Zn Zn P Sr P Zn", "substrate_atoms": 128, "positions_from_the_learned_potential_A": [[2.94, 2.51, 7.13], [0.98, 3.83, 7.35], [2.94, 5.24, 7.99], [2.95, 8.78, 7.7], [0.97, 8.96, 8.12], [0.98, 10.55, 8.83], [2.94, 1.13, 9.03], [0.98, 2.5, 9.26], [0.98, 7.91, 9.56], [2.94, 6.41, 9.86], [0.98, 5.17, 10.65], [0.99, 3.42, 10.93], [2.94, 2.94, 10.95], [2.94, 10.93, 11.2], [0.98, 9.54, 11.62], [2.94, 8.01, 11.94], [0.98, 3.0, 12.72], [2.94, 1.49, 13.02], [0.98, 0.09, 13.49], [0.98, 8.11, 13.74], [2.94, 7.63, 13.78], [2.94, 5.91, 14.26], [0.98, 4.45, 14.77], [2.94, 3.09, 14.93], [2.94, 8.59, 15.41], [0.98, 9.94, 15.58], [2.94, 0.41, 16.08], [2.94, 2.13, 16.56], [0.98, 2.61, 16.6], [0.98, 5.59, 16.85], [2.94, 6.99, 17.32], [0.98, 8.5, 17.63], [2.94, 2.49, 18.41], [0.98, 4.0, 18.71], [2.94, 5.41, 19.18], [2.94, 8.38, 19.43], [0.98, 8.87, 19.47], [0.98, 10.59, 19.95], [2.94, 1.05, 20.46], [0.98, 2.41, 20.62], [0.98, 7.91, 21.1], [2.94, 6.55, 21.26], [0.98, 5.09, 21.77], [0.98, 3.37, 22.25], [2.94, 2.88, 22.29], [2.94, 10.9, 22.54], [0.98, 9.5, 23.01], [2.94, 7.99, 23.32], [0.98, 3.03, 24.11], [2.94, 1.52, 24.38], [0.99, 0.14, 24.96], [0.98, 7.99, 25.06], [2.98, 7.48, 25.1], [2.96, 5.72, 25.42], [0.99, 4.45, 26.21], [2.96, 2.99, 26.43], [2.94, 8.38, 26.75], [0.98, 9.79, 26.8], [2.94, 0.56, 28.16], [2.9, 2.33, 28.16], [1.01, 2.7, 28.15], [1.0, 5.6, 28.34], [2.94, 7.13, 28.97], [0.98, 8.58, 28.72], [2.94, 13.51, 7.13], [0.98, 14.83, 7.35], [2.94, 16.23, 7.99], [2.95, 19.78, 7.7], [0.97, 19.95, 8.12], [0.98, 21.55, 8.83], [2.94, 12.13, 9.03], [0.98, 13.5, 9.26], [0.98, 18.91, 9.56], [2.94, 17.41, 9.86], [0.98, 16.17, 10.65], [0.99, 14.42, 10.93], [2.94, 13.94, 10.95], [2.94, 21.92, 11.2], [0.98, 20.53, 11.62], [2.94, 19.0, 11.94], [0.98, 14.0, 12.72], [2.94, 12.49, 13.02], [0.98, 11.09, 13.49], [0.98, 19.11, 13.74], [2.94, 18.62, 13.78], [2.94, 16.9, 14.26], [0.98, 15.44, 14.77], [2.94, 14.09, 14.93], [2.94, 19.58, 15.41], [0.98, 20.94, 15.58], [2.94, 11.4, 16.08], [2.94, 13.12, 16.56], [0.98, 13.61, 16.6], [0.98, 16.59, 16.85], [2.94, 17.99, 17.32], [0.98, 19.5, 17.63], [2.94, 13.49, 18.41], [0.98, 15.0, 18.71], [2.94, 16.4, 19.18], [2.94, 19.38, 19.43], [0.98, 19.86, 19.47], [0.98, 21.58, 19.95], [2.94, 12.05, 20.46], [0.98, 13.4, 20.62], [0.98, 18.9, 21.1], [2.94, 17.55, 21.26], [0.98, 16.09, 21.77], [0.98, 14.37, 22.25], [2.94, 13.88, 22.29], [2.94, 21.9, 22.54], [0.98, 20.5, 23.01], [2.94, 18.99, 23.32], [0.98, 14.01, 24.11], [2.94, 12.44, 24.4], [0.98, 11.09, 24.75], [0.99, 19.09, 25.09], [2.86, 18.72, 25.15], [2.92, 17.01, 25.74], [0.97, 15.54, 26.11], [2.93, 14.03, 26.67], [2.95, 19.82, 26.69], [0.98, 21.09, 27.19], [2.94, 11.35, 26.94], [2.94, 12.77, 27.94], [0.98, 12.75, 28.42], [0.98, 16.59, 28.01], [2.95, 17.95, 28.38], [0.99, 19.36, 28.74], [1.02, 21.66, 56.87], [2.98, 0.92, 56.52], [2.98, 20.46, 54.45], [1.02, 21.73, 52.52], [2.98, 1.0, 51.85], [1.02, 21.7, 50.02], [2.98, 0.95, 49.34], [2.98, 20.51, 47.39], [1.02, 21.74, 45.44], [2.98, 1.0, 44.76], [1.02, 21.7, 42.93], [2.98, 0.95, 42.26], [2.98, 20.51, 40.3], [1.02, 21.74, 38.35], [2.98, 1.0, 37.67], [1.02, 21.7, 35.84], [2.97, 0.98, 35.13], [2.97, 20.54, 33.25], [1.01, 21.71, 31.28], [2.97, 0.71, 30.53], [2.98, 3.33, 56.87], [1.02, 4.59, 56.52], [1.02, 2.14, 54.45], [2.98, 3.4, 52.52], [1.02, 4.66, 51.85], [2.97, 3.37, 50.02], [1.02, 4.62, 49.34], [1.02, 2.18, 47.39], [2.98, 3.41, 45.44], [1.02, 4.66, 44.76], [2.97, 3.37, 42.93], [1.02, 4.62, 42.26], [1.02, 2.18, 40.3], [2.98, 3.41, 38.35], [1.02, 4.66, 37.67], [2.97, 3.37, 35.84], [1.01, 4.61, 35.13], [1.01, 2.21, 33.07], [2.96, 3.25, 30.68], [0.99, 4.21, 29.74], [1.02, 6.99, 56.87], [2.98, 8.25, 56.52], [2.98, 5.8, 54.45], [1.02, 7.06, 52.52], [2.98, 8.33, 51.85], [1.02, 7.04, 50.02], [2.98, 8.28, 49.34], [2.98, 5.85, 47.39], [1.02, 7.08, 45.44], [2.98, 8.33, 44.76], [1.02, 7.04, 42.93], [2.98, 8.28, 42.26], [2.98, 5.85, 40.3], [1.02, 7.08, 38.35], [2.98, 8.33, 37.67], [1.02, 7.04, 35.84], [2.98, 8.29, 35.21], [2.96, 5.91, 33.09], [0.99, 7.29, 31.45], [0.97, 9.44, 30.42], [2.98, 10.66, 56.87], [1.02, 11.92, 56.52], [1.02, 9.47, 54.45], [2.98, 10.73, 52.52], [1.02, 11.99, 51.85], [2.97, 10.7, 50.02], [1.02, 11.95, 49.34], [1.02, 9.51, 47.39], [2.98, 10.74, 45.44], [1.02, 11.99, 44.76], [2.97, 10.7, 42.93], [1.02, 11.95, 42.26], [1.02, 9.51, 40.3], [2.98, 10.74, 38.35], [1.02, 11.99, 37.67], [2.97, 10.7, 35.84], [1.01, 11.98, 35.17], [1.03, 9.55, 33.34], [2.95, 10.95, 30.98], [0.99, 12.35, 30.44], [1.02, 14.32, 56.87], [2.98, 15.58, 56.52], [2.98, 13.13, 54.45], [1.02, 14.4, 52.52], [2.98, 15.66, 51.85], [1.02, 14.37, 50.02], [2.98, 15.61, 49.34], [2.98, 13.18, 47.39], [1.02, 14.41, 45.44], [2.98, 15.66, 44.76], [1.02, 14.37, 42.93], [2.98, 15.61, 42.26], [2.98, 13.18, 40.3], [1.02, 14.41, 38.35], [2.98, 15.66, 37.67], [1.02, 14.37, 35.84], [2.97, 15.61, 35.2], [2.97, 13.19, 33.21], [1.01, 14.55, 31.35], [2.97, 15.73, 31.0], [2.98, 17.99, 56.87], [1.02, 19.25, 56.52], [1.02, 16.8, 54.45], [2.98, 18.06, 52.52], [1.02, 19.32, 51.85], [2.97, 18.03, 50.02], [1.02, 19.28, 49.34], [1.02, 16.84, 47.39], [2.98, 18.08, 45.44], [1.02, 19.32, 44.76], [2.97, 18.03, 42.93], [1.02, 19.28, 42.26], [1.02, 16.84, 40.3], [2.98, 18.08, 38.35], [1.02, 19.32, 37.67], [2.97, 18.03, 35.84], [1.01, 19.3, 35.2], [1.01, 16.92, 33.35], [2.96, 18.09, 31.39], [1.0, 19.36, 30.71]], "relaxed_positions_A": [[2.94, 2.51, 7.13], [0.98, 3.83, 7.35], [2.94, 5.24, 7.99], [2.95, 8.78, 7.7], [0.97, 8.96, 8.12], [0.98, 10.55, 8.83], [2.94, 1.13, 9.03], [0.98, 2.5, 9.26], [0.98, 7.91, 9.56], [2.94, 6.41, 9.86], [0.98, 5.17, 10.65], [0.99, 3.42, 10.93], [2.94, 2.94, 10.95], [2.94, 10.93, 11.2], [0.98, 9.54, 11.62], [2.94, 8.01, 11.94], [0.98, 3.0, 12.72], [2.94, 1.49, 13.02], [0.98, 0.09, 13.49], [0.98, 8.11, 13.74], [2.94, 7.63, 13.78], [2.94, 5.91, 14.26], [0.98, 4.45, 14.77], [2.94, 3.09, 14.93], [2.94, 8.59, 15.41], [0.98, 9.94, 15.58], [2.94, 0.41, 16.08], [2.94, 2.13, 16.56], [0.98, 2.61, 16.6], [0.98, 5.59, 16.85], [2.94, 6.99, 17.32], [0.98, 8.5, 17.63], [2.94, 2.49, 18.41], [0.98, 4.0, 18.71], [2.94, 5.41, 19.18], [2.94, 8.38, 19.43], [0.98, 8.87, 19.47], [0.98, 10.59, 19.95], [2.94, 1.05, 20.46], [0.98, 2.41, 20.62], [0.98, 7.91, 21.1], [2.94, 6.55, 21.26], [0.98, 5.09, 21.77], [0.98, 3.37, 22.25], [2.94, 2.88, 22.29], [2.94, 10.9, 22.54], [0.98, 9.5, 23.01], [2.94, 7.99, 23.32], [0.98, 3.02, 24.11], [2.94, 1.5, 24.41], [0.98, 0.11, 24.9], [0.98, 7.99, 25.08], [2.94, 7.51, 25.12], [2.94, 5.75, 25.46], [0.98, 4.49, 26.2], [2.94, 3.06, 26.42], [2.94, 8.4, 26.76], [0.98, 9.79, 26.83], [2.94, 0.53, 27.7], [2.94, 2.25, 28.06], [0.98, 2.61, 28.16], [0.98, 5.54, 28.35], [2.94, 7.08, 28.99], [0.98, 8.55, 28.73], [2.94, 13.51, 7.13], [0.98, 14.83, 7.35], [2.94, 16.23, 7.99], [2.95, 19.78, 7.7], [0.97, 19.95, 8.12], [0.98, 21.55, 8.83], [2.94, 12.13, 9.03], [0.98, 13.5, 9.26], [0.98, 18.91, 9.56], [2.94, 17.41, 9.86], [0.98, 16.17, 10.65], [0.99, 14.42, 10.93], [2.94, 13.94, 10.95], [2.94, 21.92, 11.2], [0.98, 20.53, 11.62], [2.94, 19.0, 11.94], [0.98, 14.0, 12.72], [2.94, 12.49, 13.02], [0.98, 11.09, 13.49], [0.98, 19.11, 13.74], [2.94, 18.62, 13.78], [2.94, 16.9, 14.26], [0.98, 15.44, 14.77], [2.94, 14.09, 14.93], [2.94, 19.58, 15.41], [0.98, 20.94, 15.58], [2.94, 11.4, 16.08], [2.94, 13.12, 16.56], [0.98, 13.61, 16.6], [0.98, 16.59, 16.85], [2.94, 17.99, 17.32], [0.98, 19.5, 17.63], [2.94, 13.49, 18.41], [0.98, 15.0, 18.71], [2.94, 16.4, 19.18], [2.94, 19.38, 19.43], [0.98, 19.86, 19.47], [0.98, 21.58, 19.95], [2.94, 12.05, 20.46], [0.98, 13.4, 20.62], [0.98, 18.9, 21.1], [2.94, 17.55, 21.26], [0.98, 16.09, 21.77], [0.98, 14.37, 22.25], [2.94, 13.88, 22.29], [2.94, 21.9, 22.54], [0.98, 20.5, 23.01], [2.94, 18.99, 23.32], [0.98, 14.02, 24.12], [2.94, 12.43, 24.43], [0.98, 11.08, 24.76], [0.99, 19.03, 25.09], [2.87, 18.65, 25.14], [2.92, 16.93, 25.73], [0.97, 15.51, 26.14], [2.93, 14.02, 26.69], [2.95, 19.73, 26.67], [0.98, 21.02, 27.1], [2.94, 11.35, 26.94], [2.93, 12.75, 27.97], [0.98, 12.73, 28.42], [0.98, 16.59, 28.04], [2.94, 17.94, 28.39], [0.98, 19.37, 28.77], [0.99, 21.69, 56.93], [2.95, 0.96, 56.58], [2.95, 20.5, 54.51], [0.99, 21.76, 52.57], [2.95, 1.03, 51.9], [0.99, 21.73, 50.07], [2.95, 0.99, 49.4], [2.95, 20.54, 47.44], [0.99, 21.77, 45.49], [2.95, 1.03, 44.82], [0.99, 21.73, 42.99], [2.95, 0.99, 42.31], [2.95, 20.54, 40.36], [0.99, 21.77, 38.4], [2.95, 1.03, 37.73], [0.99, 21.73, 35.9], [2.95, 1.01, 35.19], [2.95, 20.56, 33.3], [0.99, 21.76, 31.3], [2.95, 0.86, 30.79], [2.95, 3.36, 56.93], [0.99, 4.62, 56.58], [0.99, 2.17, 54.51], [2.95, 3.43, 52.57], [0.99, 4.69, 51.9], [2.95, 3.41, 50.07], [0.99, 4.65, 49.4], [0.99, 2.22, 47.44], [2.95, 3.45, 45.49], [0.99, 4.69, 44.82], [2.95, 3.41, 42.99], [0.99, 4.65, 42.31], [0.99, 2.22, 40.36], [2.95, 3.45, 38.4], [0.99, 4.69, 37.73], [2.95, 3.41, 35.9], [0.99, 4.65, 35.18], [0.99, 2.28, 33.18], [2.94, 3.26, 30.73], [0.98, 4.12, 29.74], [0.99, 7.03, 56.93], [2.95, 8.29, 56.58], [2.95, 5.84, 54.51], [0.99, 7.1, 52.57], [2.95, 8.36, 51.9], [0.99, 7.07, 50.07], [2.95, 8.32, 49.4], [2.95, 5.88, 47.44], [0.99, 7.11, 45.49], [2.95, 8.36, 44.82], [0.99, 7.07, 42.99], [2.95, 8.32, 42.31], [2.95, 5.88, 40.36], [0.99, 7.11, 38.4], [2.95, 8.36, 37.73], [0.99, 7.07, 35.9], [2.95, 8.33, 35.26], [2.95, 5.96, 33.14], [0.99, 7.3, 31.46], [0.98, 9.43, 30.42], [2.95, 10.69, 56.93], [0.99, 11.95, 56.58], [0.99, 9.5, 54.51], [2.95, 10.76, 52.57], [0.99, 12.03, 51.9], [2.95, 10.74, 50.07], [0.99, 11.98, 49.4], [0.99, 9.55, 47.44], [2.95, 10.78, 45.49], [0.99, 12.03, 44.82], [2.95, 10.74, 42.99], [0.99, 11.98, 42.31], [0.99, 9.55, 40.36], [2.95, 10.78, 38.4], [0.99, 12.03, 37.73], [2.95, 10.74, 35.9], [0.99, 12.0, 35.22], [0.99, 9.56, 33.38], [2.94, 10.98, 30.94], [0.98, 12.39, 30.46], [0.99, 14.36, 56.93], [2.95, 15.62, 56.58], [2.95, 13.17, 54.51], [0.99, 14.43, 52.57], [2.95, 15.69, 51.9], [0.99, 14.4, 50.07], [2.95, 15.65, 49.4], [2.95, 13.21, 47.44], [0.99, 14.44, 45.49], [2.95, 15.69, 44.82], [0.99, 14.4, 42.99], [2.95, 15.65, 42.31], [2.95, 13.21, 40.36], [0.99, 14.44, 38.4], [2.95, 15.69, 37.73], [0.99, 14.4, 35.9], [2.95, 15.64, 35.25], [2.95, 13.22, 33.24], [0.99, 14.6, 31.34], [2.95, 15.78, 31.04], [2.95, 18.02, 56.93], [0.99, 19.28, 56.58], [0.99, 16.83, 54.51], [2.95, 18.1, 52.57], [0.99, 19.36, 51.9], [2.95, 18.07, 50.07], [0.99, 19.31, 49.4], [0.99, 16.88, 47.44], [2.95, 18.11, 45.49], [0.99, 19.36, 44.82], [2.95, 18.07, 42.99], [0.99, 19.31, 42.31], [0.99, 16.88, 40.36], [2.95, 18.11, 38.4], [0.99, 19.36, 37.73], [2.95, 18.07, 35.9], [0.99, 19.33, 35.25], [0.99, 16.95, 33.39], [2.95, 18.14, 31.43], [0.99, 19.39, 30.72]], "largest_force_eV_per_A": 0.079}, "notes_on_the_results": {"warnings": ["The joined cell has rearranged, moving an atom of Zn in SrZn₂P₂ by 2.2 Å, and another search could end elsewhere.", "The crystals have begun to react or mix, and the values include that. These atoms have lost at least half of their shortest bonds to their own crystal, and are bonded to the other: 1 P of SrZn₂P₂ (from Zn to La)."]}, "run_times": ["structure search with the learned potential PET-MAD and D3 (248 atoms): 513 s on 16 vCPUs (Intel Xeon).", "r²SCAN+rVV10 potentials and edges of a bulk crystal in our DFT code, 2 runs (5 to 32 atoms): 5 to 9 s each on 16 vCPUs (AMD EPYC).", "HSE06 band edges of a bulk crystal in our DFT code (32 atoms): 17 s on 60 vCPUs (AMD EPYC).", "HSE06 band edges of a bulk crystal in our DFT code (5 atoms): 10 s on 16 vCPUs (Intel Xeon).", "r²SCAN+rVV10 relaxation of a slab in our DFT code, 4 runs (248 atoms): 1,555 to 4,018 s each on 60 vCPUs (AMD EPYC, Intel Xeon).", "r²SCAN+rVV10 single point of a slab in our DFT code, 3 runs (248 atoms): 503 to 735 s each on 60 vCPUs (Intel Xeon).", "r²SCAN+rVV10 relaxation of a slab in our DFT code, 4 runs (120 to 128 atoms): 87 to 270 s each on 16 vCPUs (AMD EPYC).", "r²SCAN+rVV10 single point of a slab in our DFT code, 4 runs (120 to 128 atoms): 137 to 439 s each on 16 vCPUs (AMD EPYC, Intel Xeon)."]}